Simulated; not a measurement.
{"property": "cleavage with guests", "host": "TaN", "host_structure": "WC-type", "plane": "(1 0 -1 0)", "guest": "F on N sites", "coverage": "2.95 per nm², which is 1 in 4 of the plane's own cells", "series": ["The cleavage of WC-type TaN on (1 0 -1 0), with guests on N sites, 1 in 4 cells", "The cleavage of WC-type TaN on (1 0 -1 0), with F on N sites"], "definition": "The guests lie in an ordered sheet at the cut. The work of separation is the energy to part the crystal at a cut, per unit area, and so is the sum of the two new faces' energies. The rigid one moves the two sides apart with no atom relaxed, and the traction is its slope with the opening. The relaxed work's change for each guest is the guest's energy on the new face less that in the crystal, which is the segregation energy in Rice and Wang's theory of embrittlement. A negative one weakens the crystal. The number of guests is fixed, as in a fast fracture, and every cell is neutral. The relaxed work takes them from their lowest form in the crystal to their lowest on a face, and the rigid one parts the crystal as it has relaxed around them. The rigid values are those of one cut. The cut one layer further along, or one that leaves the guests on the other half, can be weaker. Other defects of the same atoms in the crystal, such as an interstitial guest beside a vacancy, weren't searched, and may be lower. The z axis is the plane's normal, so a slab's upper face is (1 0 -1 0).", "method": "r²SCAN in VASP 6.6.1 (a patched build), on 40 sites that are 12.7 Å thick, in a cell of 5.87 × 6.47 Å at 63°, with about 12.5 Å of vacuum once they're apart. The learned potential PET-MAD ranked the plane's cuts, of which r²SCAN's lowest was taken, and searched the clean faces for a reconstruction in this cell. It then relaxed the guest from the faces' outermost N sites, and from each sort of N site in the crystal, in 34 relaxations. r²SCAN relaxed the lowest forms, and every value and structure here is DFT's. In the crystal the plane's lattice and the cell's lean were held, and its height relaxed on the coarser mesh, so the traction at no opening isn't quite zero. The guest was given no moment of its own in its relaxations. In the guest's relaxations, the host's own atoms were given moments only on a face whose clean form has some. Proposed forms in which a layer peels off were left out, since in a metastable crystal they begin another phase. So were clean faces on which the search's heat or hard shakes had put an atom on another element's site, or sunk one metal below another, which takes diffusion. The slab's middle, with 8 of its atoms, was held as in the crystal. The rest was relaxed on 16 k-points, and the energy is on 48 k-points, with Methfessel–Paxton smearing of 0.2 eV and, where its faces differ, a dipole correction. A relaxation had that only if the slab has a gap and its two vacuum levels differ by over 1 eV. The closed cell has the same points in the plane, and its cut was opened by lengthening its third vector, with fewer points along that as it opens, which can move the curve's tail by up to 3% of the work. All values are from plane waves to 600 eV and the PAW datasets Ta_sv_GW, N_GW_new and F_GW_new. Stresses were corrected for the basis's Pulay stress. Moments, parallel on each face, were tried on any d elements among the atoms that lose bonds, and then also on any C or N that loses about three or more. A magnetic state is given if it's over 4 meV lower, so where moments are just setting in, a traction can be too high by a few per cent of the peak. PBEsol, RPBE and r²SCAN+rVV10 repeated the key energies, and the traction at r²SCAN's peak, as single points on its structures, strained to their own lattices, but for r²SCAN+rVV10, which is on r²SCAN's. The other functionals had the starting moments of r²SCAN's magnetic states, and tried no others. Bader's charges are from critic2. Neighbours are listed out to 2.72 Å, or to 1.22 times the nearest one's distance if that is more, and gaps are those on the k-mesh. There is no spin–orbit coupling, zero-point motion or temperature.", "known_errors": "Values of this sort haven't been checked against measurements. In a few tests, a finer k-mesh, a thicker slab or single points in a second code, our DFT code, moved a guest's change in the relaxed work by about 0.01 eV, or under 1% of its cell's work. A harder search of 9 random cases moved none by over 0.01 eV. Those forms are included, but a face, or a guest on a site, may have a lower one too. The changes in the rigid work and the traction depend far more on the guest's form, and on how it lies to the cut: with N in AlN, two equally low forms give the first as 0.0 and −1.0 eV. ", "doubts": ["Some of these results are doubtful; see the notes after them."], "change_in_the_relaxed_work_eV_per_guest": {"r2SCAN": -4.85, "PBEsol": -4.6, "RPBE": -4.47, "r2SCAN+rVV10": -4.89}, "agreement_on_that_change": "The methods agree on the sign. They span 0.42 eV, or 9% of their mean size.", "change_in_the_relaxed_work_percent": {"r2SCAN": -55.0, "PBEsol": -52.3, "RPBE": -71.1, "r2SCAN+rVV10": -46.9}, "change_in_the_rigid_work_eV_per_guest": {"r2SCAN": -5.67, "PBEsol": -5.35, "RPBE": -5.19, "r2SCAN+rVV10": -5.7}, "change_in_the_peak_traction_percent": {"r2SCAN": -27.1, "PBEsol": -26.5, "RPBE": -28.3, "r2SCAN+rVV10": -26.3}, "agreement_on_the_traction's_change": "The methods agree on the sign. They span 2 percentage points, or 7% of their mean size.", "relaxed_work_of_separation_J_per_m2": {"with_guests": {"r2SCAN": 1.875, "PBEsol": 2.0, "RPBE": 0.842, "r2SCAN+rVV10": 2.62}, "clean": {"r2SCAN": 4.17, "PBEsol": 4.2, "RPBE": 2.92, "r2SCAN+rVV10": 4.94}}, "peak_traction_GPa": {"with_guests": {"r2SCAN": 45.8, "PBEsol": 46.3, "RPBE": 39.7, "r2SCAN+rVV10": 47.9}, "clean": {"r2SCAN": 62.9, "PBEsol": 63.0, "RPBE": 55.3, "r2SCAN+rVV10": 65.0}}, "cut": {"bonds_broken_in_the_cell": "8 Ta–N of 2.23 Å", "outermost_atoms": "4 N on the upper face and 4 Ta on the lower", "gap_between_its_atomic_planes_ang": 1.7}, "perfect_crystal_r2SCAN": {"space_group": "P-6m2 (187)", "conventional_cell_to_which_the_indices_refer": {"a_ang": 2.936, "c_ang": 2.885, "gamma": 120.0}, "atoms": [{"element": "Ta", "neighbours_ang": "6 N at 2.226", "bader_charge_e": 1.64}, {"element": "N", "neighbours_ang": "6 Ta at 2.226", "bader_charge_e": -1.64}]}, "guest_in_the_crystal_r2SCAN": {"distance_from_the_cut's_middle_ang": 0.86, "neighbours_ang": "6 Ta at 2.302", "bader_charge_e": -0.86, "expansion_along_the_normal_ang": 0.04, "starts_on_the_coarser_mesh": [{"start": "one of the search's", "ended": "as the one given"}], "structure": {"cell_ang": [[0.0, -5.872, 0.0], [5.769, -2.936, 0.0], [0.0, -1.468, 12.757]], "atoms_ang": ["Ta -0.009 -1.468 0.842", "N -1.442 0.016 1.691", "Ta -0.001 -2.934 3.416", "N -1.442 -1.468 4.257", "Ta 0.000 -4.405 5.956", "N -1.442 -2.936 6.804", "Ta -0.003 -5.872 8.502", "N -1.442 -4.407 9.371", "Ta 0.040 -7.390 11.022", "Ta 2.841 -1.468 0.913", "N 1.442 0.000 1.720", "Ta 2.886 -2.938 3.415", "N 1.441 -1.468 4.261", "Ta 2.884 -4.403 5.955", "N 1.443 -2.936 6.804", "Ta 2.888 -5.872 8.485", "N 1.442 -4.403 9.338", "Ta 2.844 -7.289 11.022", "N 1.420 -5.871 11.894", "Ta 5.813 -1.468 0.913", "N 4.327 -0.016 1.690", "Ta 5.768 -2.938 3.415", "N 4.327 -1.468 4.260", "Ta 5.769 -4.403 5.955", "N 4.327 -2.936 6.809", "Ta 5.766 -5.872 8.485", "N 4.327 -4.400 9.371", "Ta 5.810 -7.289 11.022", "N 4.327 -5.871 11.880", "Ta 8.662 -1.468 0.842", "N 7.211 0.000 1.720", "Ta 8.655 -2.934 3.416", "N 7.212 -1.468 4.261", "Ta 8.654 -4.405 5.956", "N 7.210 -2.936 6.804", "Ta 8.657 -5.872 8.502", "N 7.211 -4.403 9.338", "Ta 8.613 -7.390 11.022", "N 7.233 -5.871 11.894", "F -1.442 -5.871 11.909"]}}, "guest_on_a_face_r2SCAN": {"face": "upper", "height_over_the_host's_outermost_atom_ang": 0.14, "neighbours_ang": "4 Ta at 2.297", "bader_charge_e": -0.8, "work_function_eV": {"upper_face": 3.63, "lower_face": 3.73}, "starts_on_the_coarser_mesh": [{"start": "one of the search's", "ended": "as the one given"}], "structure": {"cell_ang": [[0.0, -5.872, 0.0], [5.769, -2.936, 0.0], [0.0, 0.0, 23.5]], "atoms_ang": ["Ta 1.444 -1.470 6.438", "N 0.002 -0.002 5.952", "Ta 0.002 -2.937 8.787", "N -1.440 -1.469 9.664", "Ta 0.002 -4.405 11.335", "N -1.440 -2.937 12.183", "Ta -0.001 -5.873 13.878", "N -1.440 -4.418 14.750", "Ta 0.052 -7.405 16.408", "Ta 4.329 -1.470 6.438", "N 2.887 -0.002 5.951", "Ta 2.886 -2.937 8.786", "N 1.444 -1.470 9.663", "Ta 2.887 -4.405 11.335", "N 1.444 -2.937 12.183", "Ta 2.890 -5.873 13.872", "N 1.444 -4.405 14.703", "Ta 2.837 -7.278 16.408", "N 1.421 -5.873 17.054", "Ta 7.214 -1.470 6.438", "N 5.771 -0.002 5.951", "Ta 5.772 -2.937 8.786", "N 4.329 -1.470 9.664", "Ta 5.771 -4.405 11.335", "N 4.329 -2.937 12.183", "Ta 5.768 -5.873 13.872", "N 4.329 -4.393 14.750", "Ta 5.821 -7.278 16.408", "N 4.329 -5.873 17.104", "Ta 10.098 -1.470 6.438", "N 8.656 -0.002 5.952", "Ta 8.656 -2.937 8.787", "N 7.214 -1.470 9.663", "Ta 8.656 -4.405 11.335", "N 7.214 -2.937 12.183", "Ta 8.660 -5.873 13.878", "N 7.214 -4.405 14.703", "Ta 8.607 -7.405 16.408", "N 7.238 -5.873 17.054", "F -1.440 -5.873 17.247"]}}, "clean_slab_r2SCAN": {"work_function_eV": {"upper_face": 5.45, "lower_face": 3.86}, "largest_move_from_the_crystal's_sites_ang": 1.84}, "rigid_opening_with_guests_r2SCAN": {"columns": ["opening_ang", "energy_J_per_m2", "traction_GPa"], "rows": ["0 | 0.0 | 0.3", "0.25 | 0.522 | 35.7", "0.45 | 1.35 | 45.1", "0.54 | 1.759 | 45.8", "0.65 | 2.258 | 44.5", "0.9 | 3.218 | 30.7", "1.4 | 4.028 | 5.41", "2.2 | 4.142 | 0.63", "apart | 4.255 | –"]}, "rigid_opening_clean_r2SCAN": {"columns": ["opening_ang", "energy_J_per_m2", "traction_GPa", "largest_moment_muB"], "rows": ["0 | 0.0 | 0.01 | –", "0.25 | 0.727 | 50.0 | –", "0.45 | 1.879 | 62.3 | –", "0.51 | 2.256 | 62.9 | –", "0.65 | 3.128 | 60.9 | –", "0.9 | 4.535 | 50.7 | –", "1.4 | 6.119 | 12.6 | 0.72", "2.2 | 6.695 | 3.99 | 0.78", "apart | 6.938 | – | 0.2"]}, "notes_on_the_results": {"doubts": ["From either of two starts, a single point for PBEsol's value kept under half the moments of the state that it repeats, so it may be another magnetic state's.", "From either of two starts, a single point for RPBE's value kept under half the moments of the state that it repeats, so it may be another magnetic state's.", "r²SCAN gave the host's atoms at the faces moments of up to 0.2 μB, though the crystal isn't a magnet. It tends to overstate metals' magnetism.", "Even in the plane's own cell, the clean faces are a reconstruction that the search found, and which may need heat to form. Relaxed as they were cut, their work without spin is 1.98 J/m², or 48%, higher."]}, "run_times": ["r²SCAN relaxation of the crystal, in VASP (2 atoms): 229 s on 16 vCPUs (AMD EPYC).", "a search of cuts and their faces on the learned potential PET-MAD (10 atoms): 109 s on 16 vCPUs (AMD EPYC).", "r²SCAN relaxation of a slab, in VASP, 2 runs (10 atoms): 263 to 290 s each on 16 vCPUs (AMD EPYC).", "r²SCAN trial of moments, in VASP (10 atoms): 219 s on 16 vCPUs (AMD EPYC).", "r²SCAN relaxation of a slab, from a shake, in VASP (10 atoms): 478 s on 16 vCPUs (AMD EPYC).", "a search of faces in a wider cell on the learned potential PET-MAD (40 atoms): 562 s on 16 vCPUs (AMD EPYC).", "r²SCAN relaxation of a slab, in VASP, 2 runs (40 atoms): 622 to 1,938 s each on 32 vCPUs (AMD EPYC).", "r²SCAN trial of moments, in VASP (40 atoms): 1,871 s on 32 vCPUs (Intel Xeon).", "r²SCAN relaxation of a slab, from a shake, in VASP (40 atoms): 2,639 s on 32 vCPUs (AMD EPYC).", "a search of a guest's sites on the learned potential PET-MAD (40 atoms): 95 s on 16 vCPUs (AMD EPYC).", "r²SCAN single point of the closed cell, in VASP, 3 runs (40 atoms): 424 to 1,185 s each on 32 vCPUs (AMD EPYC).", "r²SCAN single point of a slab, in VASP, 4 runs (40 atoms): 1,720 to 12,229 s each on 32 vCPUs (AMD EPYC, Intel Xeon).", "r²SCAN single point of a partly opened cut, in VASP, 14 runs (40 atoms): 816 to 4,632 s each on 32 vCPUs (AMD EPYC, Intel Xeon).", "PBEsol relaxation of the crystal, in VASP (2 atoms): 56 s on 16 vCPUs (AMD EPYC).", "PBEsol single point of the closed cell, in VASP, 2 runs (40 atoms): 699 to 949 s each on 32 vCPUs (AMD EPYC).", "PBEsol single point of a slab, in VASP, 5 runs (40 atoms): 795 to 2,892 s each on 32 vCPUs (AMD EPYC, Intel Xeon).", "PBEsol single point of a partly opened cut, in VASP, 2 runs (40 atoms): 984 to 1,170 s each on 32 vCPUs (AMD EPYC).", "RPBE relaxation of the crystal, in VASP (2 atoms): 53 s on 16 vCPUs (AMD EPYC).", "RPBE single point of the closed cell, in VASP, 2 runs (40 atoms): 761 to 789 s each on 32 vCPUs (AMD EPYC, Intel Xeon).", "RPBE single point of a slab, in VASP, 5 runs (40 atoms): 977 to 4,256 s each on 32 vCPUs (AMD EPYC, Intel Xeon).", "RPBE single point of a partly opened cut, in VASP, 2 runs (40 atoms): 906 to 1,455 s each on 32 vCPUs (AMD EPYC, Intel Xeon).", "r²SCAN+rVV10 single point of the closed cell, in VASP, 2 runs (40 atoms): 1,363 to 1,556 s each on 32 vCPUs (AMD EPYC, Intel Xeon).", "r²SCAN+rVV10 single point of a slab, in VASP, 4 runs (40 atoms): 1,690 to 3,466 s each on 32 vCPUs (AMD EPYC, Intel Xeon).", "r²SCAN+rVV10 single point of a partly opened cut, in VASP, 2 runs (40 atoms): 979 to 1,014 s each on 32 vCPUs (AMD EPYC, Intel Xeon).", "r²SCAN relaxation of the crystal with its guest, in VASP (40 atoms): 1,726 s on 32 vCPUs (AMD EPYC)."]}